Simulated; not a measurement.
{"formula": "Zn4MnTe5", "space_group": "Cm", "property": "surface energy and band edges", "of": {"face": "(1 0 0)", "terminations": ["ZnTe, with ZnTe at 1.20 Å and MnTe at 2.51 Å beneath it as cut", "Te, with Zn at 0.08 Å beneath it as cut"]}, "method": {"name": "r²SCAN+rVV10 on a slab", "program": "dft"}, "notes": ["The cut breaks 8.7 Zn–Te (2.64 Å) bonds per nm², for the two new faces together.", "The slab's two sides differ, so its energy and stress are their means, and any pair of numbers is in the order of the terminations.", "The slab is bare and stoichiometric. A learned potential (PET-OMat) chose its cut.", "The values leave out spin–orbit coupling.", "The remaining notes are on the crystal's structure and ground state.", "Without a U, the gap in r²SCAN+rVV10 of a compound with moments on an open d shell can be several times too narrow.", "With spin–orbit coupling a gap in r²SCAN+rVV10 is usually too narrow, so it needn't be nearer the real one than the gap without.", "r²SCAN+rVV10 can choose the wrong magnetic order, or give one to a crystal that really has none."], "caution": "Some of these results are doubtful; see the notes after them.", "values": {"mean_surface_energy_J_per_m2": null, "ionisation_energy_eV": null, "electron_affinity_eV": null}, "structure": {"cell": {"a": 14.362, "b": 4.313, "c": 10.618, "beta": 119.38}, "sites": [["Zn", "2a", 0, 0, 0], ["Zn", "2a", 0.1998, 0, 0.7959], ["Zn", "2a", 0.403, 0, 0.6063], ["Zn", "2a", 0.6041, 0, 0.4026], ["Mn", "2a", 0.802, 0, 0.2013], ["Te", "2a", 0.0065, 0, 0.2525], ["Te", "2a", 0.1969, 0, 0.0425], ["Te", "2a", 0.4003, 0, 0.8526], ["Te", "2a", 0.6002, 0, 0.6486], ["Te", "2a", 0.8039, 0, 0.458]], "relaxed_in": "r²SCAN+rVV10", "starting_structure": "a guess, made by putting other elements into another crystal's structure, and relaxing or resizing it with learned potentials", "slab": {"atoms": 60, "thickness_A": 18.8, "surface_cell": {"a": 8.63, "b": 11.46, "gamma": 112.1}}}, "ground_state": {"method": "r²SCAN+rVV10", "program": "dft", "energy_above_hull_meV_per_atom": 11, "magnetic_order": "antiferromagnetic"}, "notes_on_the_results": {"notes": ["As cut, the slab has an electric field inside, from a polar cut or from charge that passes between its sides, and it wasn't relaxed. Another termination of this face needn't have one. Such a field tilts a slab's levels, and makes its energy depend on its thickness. So its figures are unreliable, and none is given as a value.", "The remaining notes are on the crystal's structure and ground state.", "The ground state's band edges weren't searched for again with spin–orbit coupling, so its gap with that may be too wide."], "on_the_method": {"known_error": "None applies, since it gives no value."}}, "run_times": {"this_property": ["The learned potential PET-OMat, first guess at the structure, which DFT may not use (20 atoms): 7 s on 4 vCPUs (AMD EPYC).", "The learned potential PET-OMat, screening and relaxations of candidate slabs, 8 runs: from 8 s (at most 96 atoms) to 4.2 min (at most 96 atoms, 12 faces) on 16 vCPUs, summing to 11 min.", "r²SCAN+rVV10 relaxation in a fixed cell, 3 runs (100 atoms, 2 k-points, spin-polarised, cell with vacuum, 4 steps): 1.7 to 6.5 min each on 16 vCPUs, summing to 9.9 min.", "r²SCAN+rVV10 relaxation in a fixed cell, 3 runs (160 atoms, 2 k-points, spin-polarised, cell with vacuum): from 3.9 min to 6.5 min (both of those: 4 steps) on 32 vCPUs (Intel Xeon), summing to 15 min.", "r²SCAN+rVV10 single point, 28 runs (spin-polarised): from 13 s (20 atoms, 24 k-points) to 17 min (60 atoms, 35 k-points, cell with vacuum) on 16 vCPUs, summing to 2.3 h.", "r²SCAN+rVV10 single point with band energies, 2 runs (spin-polarised): 21 s (20 atoms, 18 k-points, bands at 1 k-point) and 41 min (160 atoms, 2 k-points, bands at 10 k-points, cell with vacuum) on 16 vCPUs (Intel Xeon).", "r²SCAN+rVV10 single point with band energies, 2 runs (160 atoms, spin-polarised, cell with vacuum): 30 min (3 k-points, bands at 11 k-points) and 46 min (4 k-points, bands at 14 k-points) on 32 vCPUs (Intel Xeon).", "HSE06 single point with band energies (20 atoms, 18 k-points, bands at 1 k-point, spin-polarised): 86 s on 32 vCPUs (Intel Xeon).", "HSE06 single point, 3 runs (100 atoms, spin-polarised, cell with vacuum): from 10 min (1 k-point) to 16 min (2 k-points) on 16 vCPUs, summing to 39 min.", "Together these used 114 vCPU-hours.", "These runs were for 8 cuts of its faces together."]}}